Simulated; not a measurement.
{"series": "Thermal ALD from [RhCl(CO)2]2 and Al(CH3)3", "what_changes": "the film or its face", "about": "These values are gathered from the members' own records, and the series may have further members that aren't given here. A pair of members is compared in the methods that have both. The methods disagree on it if two put it in opposite orders, each by more than any stated margin, and it's otherwise too close to tell if one is within that margin. Signs are counted likewise. A percentage is null where the mean size is within the margin. Agreement between methods doesn't show that they're right.", "quantities": [{"quantity": "the lowest temperature at which the precursor by itself goes on depositing its metal, or a carbide, nitride, oxide or phosphide of it, in K", "methods_and_checks": ["Our own mean-field simulations of thermal ALD on one face of the film, every 25 °C from 50 to 650 °C, with rate constants from plane-wave DFT: rev-vdW-DF2's structures and vibrations, and each functional's single points. Doses are 10 Pa of the precursor for 2 s and 100 Pa of each co-reactant for 10 s. optB88-vdW is close kin to rev-vdW-DF2, and RPBE has no dispersion, which can give a molecule a false barrier to landing. The model has only the film's own surface and buries free carbon only where a quantity says so, so it can miss the decomposition that ends a real window. It assumes that by-products never return, so that an uphill cycle can run, that a dose of Si or B limits itself, and that just one layer of a compound film can react in a cycle, and mixes freely. It also assumes that H and a co-reactant's own species don't crowd the precursor's, though in DFT's layers they do. Many windows rest on that, so a note gives rev-vdW-DF2's value with shared crowding where it differs. Each cycle has its own list of steps, whose choice can change a carbon-bearing precursor's growth hundreds of times, and decide whether there is any. A full layer can jam, since a step's products need their whole size in it, which can give a false lack of growth. Growth can be very sensitive to those sizes: making one residue 7% smaller cut one cycle's a hundredfold, and giving fragments that differ only in H their own sizes, in place of one, moved some onsets by over 200 K, in several functionals alike. Growth counts as the film's where it's near its composition, the precursor doesn't go on depositing with its residues, and no one foreign solid stays favoured, with over one atom a nm² of its foreign elements on the face, through all the doses (in unlimited growth, the precursor's) of the last cycle, or of most of the last ones where they swing. One usually is after some dose, so a real film may be impure. Growth doesn't count as self-limited where a longer dose of the precursor, or of a co-reactant with Al or Zn, was found to raise the deposit steeply, to several layers. All four functionals put every checked deposition from a halide, a carbonyl or RuO4 too far uphill, by about half of its enthalpy's mean size, so a lack of growth, or etching, may be false even where they agree. This model missed our pass mark against published processes (70% of each outcome right, and temperatures within 50 K, better than guessing their median and 75% in order). So did an earlier version, whose cases guided its changes. It ran at its own doses, on flat faces, and is fitted to no case, but wasn't built blind to any. Growth counted, self-limited or not, at any temperature that the paper tried, unless one foreign solid stayed favoured. The figures are rev-vdW-DF2's. Its new cases are too few for a pass. Of 6 processes that grew the metal, it grew it in 3, but all of those are just old cases with one more dose. In 6 that grew an oxide or a nitride, it grew no metal, but nothing else either. For 7 precursors, its temperatures of decomposition were a mean 219 K from the published ones (42% of the absolute temperature; +162 K with its sign), or 120 K (23%; +40 K) if their carbon can become graphite, against 85 K for guessing their median. Many of the published ones are only upper bounds, and one is disputed. On the old cases, which are no test of the changes, it grew the metal in 19 of the 24 that did (RPBE in 4, and rev-vdW-DF2 in 2 if every adsorbate crowds every other), and wrongly in 3 of the 11 that didn't. It was off by 78 K (16%; +58 K) in 18 lowest reported temperatures of growth, against 47 K for guessing, and by 267 K (50%; +255 K) in 8 of decomposition, or 126 K (24%; +37 K) with graphite, against 86 K. Temperatures outside 50 to 650 °C count as those ends, and without graphite 9 of the 15 precursors didn't decompose below 650 °C. Most of the processes that grew the metal burn the ligands of Ru, Rh or Ir, and none confirms the model's growth from a chloride, or of a silicide or an aluminide. The model also missed our pass mark on published processes for Co, Cu, Ni, Pt, W and four nitrides, with no silicide or aluminide among them. They were listed beforehand, but the model was then changed after runs on closely related cycles, and a few weren't calculated. In rev-vdW-DF2 it grew the metal in 13 of 15 that did (7 if every adsorbate crowds every other, and 4 in RPBE), though two of those were only a Cu precursor's own decomposition. The count stayed at 13 until more of nitrogen's steps were added, which made it 14, but that came after these results had been seen, so the gain is no test. It grew the metal in just 2 of 12 more that had been set aside as poorer tests. It grew a conducting nitride in 2 of 10 that did, and only from 450 °C. Of 28 that gave an oxide, another nitride or nothing, it wrongly grew the conductor in 11 (4 with that crowding), and nothing in 14. With O₂ or O₃ as the only co-reactant, all 12 processes of Co, Cu, Ni and W really gave oxides, but it gave the metal in 7. It was off by a mean 122 K (23% of the absolute temperature; +89 K with its sign) in 11 lowest reported temperatures of growth, most of all on the nitrides, against 79 K for guessing their median. In 11 temperatures of decomposition, many only bounds and none on Cu or Ni, it was off by 264 K (51%; +264 K), or 135 K (26%; +84 K) with graphite, against 66 K. Those figures count as 650 °C the 2 that didn't grow below that, and the 7 that didn't decompose (1 with graphite)."], "members": [{"member": "Rh(100)", "note": "The precursor's carbon has no sink in the model's main runs, so any that stays shuts the face, and limits the growth by assumption. A lack of deposition by the precursor alone, or a window's upper end, is therefore no sign that it's stable. In the other limit, if its carbon can also become graphite with no barrier, which may be too easy, the precursor alone first goes on depositing at 200 °C in rev-vdW-DF2. Only bare C atoms and chains become graphite, so any other fragments can jam the face, and delay that by over 100 K. RhCl3 (which is assumed to be as volatile as RhI3) leaves as fast as its vapour pressure in the model allows at 475 to 575 °C in rev-vdW-DF2; 550 to 650 °C in r²SCAN+rVV10; 525 to 650 °C in optB88-vdW. That rate is an upper bound, and the pressure can be several powers of ten off, so any etching, onset or end of growth there is unsure. Near or below the simulated amounts of C*, DFT's layers rebuild the face or react, so their saturation is unsure, and a real face may go on reacting.", "rev-vdW-DF2": 473.0, "r²SCAN+rVV10": 548.0, "optB88-vdW": 473.0, "RPBE": 448.0}, {"member": "Rh(111)", "note": "The precursor's carbon has no sink in the model's main runs, so any that stays shuts the face, and limits the growth by assumption. A lack of deposition by the precursor alone, or a window's upper end, is therefore no sign that it's stable. In the other limit, if its carbon can also become graphite with no barrier, which may be too easy, the precursor alone first goes on depositing at 250 °C in rev-vdW-DF2. Only bare C atoms and chains become graphite, so any other fragments can jam the face, and delay that by over 100 K. RhCl3 (which is assumed to be as volatile as RhI3) leaves as fast as its vapour pressure in the model allows at 475 to 650 °C in rev-vdW-DF2; 550 to 650 °C in r²SCAN+rVV10; 525 to 650 °C in optB88-vdW. That rate is an upper bound, and the pressure can be several powers of ten off, so any etching, onset or end of growth there is unsure.", "rev-vdW-DF2": 523.0, "r²SCAN+rVV10": 573.0, "optB88-vdW": 523.0, "RPBE": 423.0}, {"member": "Rh(211)", "note": "In the model all sites are alike, and each fragment and top has the best place that was found, so on this face every site can act as the step's edge, and the terraces have no paths of their own. The precursor's carbon has no sink in the model's main runs, so any that stays shuts the face, and limits the growth by assumption. A lack of deposition by the precursor alone, or a window's upper end, is therefore no sign that it's stable. In the other limit, if its carbon can also become graphite with no barrier, which may be too easy, the precursor alone first goes on depositing at 175 °C in rev-vdW-DF2. Only bare C atoms and chains become graphite, so any other fragments can jam the face, and delay that by over 100 K. RhCl3 (which is assumed to be as volatile as RhI3) leaves as fast as its vapour pressure in the model allows at 475 to 575 °C in rev-vdW-DF2; 550 to 650 °C in r²SCAN+rVV10; 525 to 650 °C in optB88-vdW. That rate is an upper bound, and the pressure can be several powers of ten off, so any etching, onset or end of growth there is unsure. Near or below the simulated amounts of C*, DFT's layers rebuild the face or react, so their saturation is unsure, and a real face may go on reacting.", "rev-vdW-DF2": 448.0, "r²SCAN+rVV10": 498.0, "optB88-vdW": 473.0, "RPBE": 423.0}, {"member": "RhAl(110)", "note": "Any metal from the precursor by itself grows at this compound face's rates, though it would soon cover the face, so such growth may be false. The precursor's carbon has no sink in the model's main runs, so any that stays shuts the face, and limits the growth by assumption. A lack of deposition by the precursor alone, or a window's upper end, is therefore no sign that it's stable. In the other limit, if its carbon can also become graphite with no barrier, which may be too easy, the precursor alone first goes on depositing at 250 °C in rev-vdW-DF2. Only bare C atoms and chains become graphite, so any other fragments can jam the face, and delay that by over 100 K. RhCl3 (which is assumed to be as volatile as RhI3) leaves as fast as its vapour pressure in the model allows at 475 to 575 °C in rev-vdW-DF2; 550 to 650 °C in r²SCAN+rVV10; 525 to 600 °C in optB88-vdW. That rate is an upper bound, and the pressure can be several powers of ten off, so any etching, onset or end of growth there is unsure.", "rev-vdW-DF2": 523.0, "r²SCAN+rVV10": 573.0, "optB88-vdW": 548.0, "RPBE": 498.0}], "agreement": {"margin": 25.0, "all methods but RPBE": {"on_each_member's_sign": {"agree": 4, "disagree": 0}, "on_each_pair's_order": {"agree": 2, "disagree": 0, "too_close_to_tell": 4}}, "all methods": {"on_each_member's_sign": {"agree": 4, "disagree": 0}, "on_each_pair's_order": {"agree": 1, "disagree": 0, "too_close_to_tell": 5}}, "r²SCAN+rVV10 against rev-vdW-DF2": {"on_each_member's_sign": {"agree": 4, "disagree": 0}, "on_each_pair's_order": {"agree": 2, "disagree": 0, "too_close_to_tell": 4}, "mean_difference": 56.2, "mean_absolute_difference_as_percent_of_the_mean_size": 11.4, "mean_absolute_difference_in_changes_between_members_as_percent_of_their_mean_size": 27.3}, "optB88-vdW against rev-vdW-DF2": {"on_each_member's_sign": {"agree": 4, "disagree": 0}, "on_each_pair's_order": {"agree": 4, "disagree": 0, "too_close_to_tell": 2}, "mean_difference": 12.5, "mean_absolute_difference_as_percent_of_the_mean_size": 2.5, "mean_absolute_difference_in_changes_between_members_as_percent_of_their_mean_size": 36.4}, "RPBE against rev-vdW-DF2": {"on_each_member's_sign": {"agree": 4, "disagree": 0}, "on_each_pair's_order": {"agree": 2, "disagree": 0, "too_close_to_tell": 4}, "mean_difference": -43.8, "mean_absolute_difference_as_percent_of_the_mean_size": 8.9, "mean_absolute_difference_in_changes_between_members_as_percent_of_their_mean_size": 81.8}}}, {"quantity": "the lowest temperature at which the precursor by itself goes on depositing if its carbon can also become graphite with no barrier, in K", "methods_and_checks": ["Our own mean-field simulations of thermal ALD on one face of the film, every 25 °C from 50 to 650 °C, with rate constants from plane-wave DFT: rev-vdW-DF2's structures and vibrations, and each functional's single points. Doses are 10 Pa of the precursor for 2 s and 100 Pa of each co-reactant for 10 s. optB88-vdW is close kin to rev-vdW-DF2, and RPBE has no dispersion, which can give a molecule a false barrier to landing. The model has only the film's own surface and buries free carbon only where a quantity says so, so it can miss the decomposition that ends a real window. It assumes that by-products never return, so that an uphill cycle can run, that a dose of Si or B limits itself, and that just one layer of a compound film can react in a cycle, and mixes freely. It also assumes that H and a co-reactant's own species don't crowd the precursor's, though in DFT's layers they do. Many windows rest on that, so a note gives rev-vdW-DF2's value with shared crowding where it differs. Each cycle has its own list of steps, whose choice can change a carbon-bearing precursor's growth hundreds of times, and decide whether there is any. A full layer can jam, since a step's products need their whole size in it, which can give a false lack of growth. Growth can be very sensitive to those sizes: making one residue 7% smaller cut one cycle's a hundredfold, and giving fragments that differ only in H their own sizes, in place of one, moved some onsets by over 200 K, in several functionals alike. Growth counts as the film's where it's near its composition, the precursor doesn't go on depositing with its residues, and no one foreign solid stays favoured, with over one atom a nm² of its foreign elements on the face, through all the doses (in unlimited growth, the precursor's) of the last cycle, or of most of the last ones where they swing. One usually is after some dose, so a real film may be impure. Growth doesn't count as self-limited where a longer dose of the precursor, or of a co-reactant with Al or Zn, was found to raise the deposit steeply, to several layers. All four functionals put every checked deposition from a halide, a carbonyl or RuO4 too far uphill, by about half of its enthalpy's mean size, so a lack of growth, or etching, may be false even where they agree. This model missed our pass mark against published processes (70% of each outcome right, and temperatures within 50 K, better than guessing their median and 75% in order). So did an earlier version, whose cases guided its changes. It ran at its own doses, on flat faces, and is fitted to no case, but wasn't built blind to any. Growth counted, self-limited or not, at any temperature that the paper tried, unless one foreign solid stayed favoured. The figures are rev-vdW-DF2's. Its new cases are too few for a pass. Of 6 processes that grew the metal, it grew it in 3, but all of those are just old cases with one more dose. In 6 that grew an oxide or a nitride, it grew no metal, but nothing else either. For 7 precursors, its temperatures of decomposition were a mean 219 K from the published ones (42% of the absolute temperature; +162 K with its sign), or 120 K (23%; +40 K) if their carbon can become graphite, against 85 K for guessing their median. Many of the published ones are only upper bounds, and one is disputed. On the old cases, which are no test of the changes, it grew the metal in 19 of the 24 that did (RPBE in 4, and rev-vdW-DF2 in 2 if every adsorbate crowds every other), and wrongly in 3 of the 11 that didn't. It was off by 78 K (16%; +58 K) in 18 lowest reported temperatures of growth, against 47 K for guessing, and by 267 K (50%; +255 K) in 8 of decomposition, or 126 K (24%; +37 K) with graphite, against 86 K. Temperatures outside 50 to 650 °C count as those ends, and without graphite 9 of the 15 precursors didn't decompose below 650 °C. Most of the processes that grew the metal burn the ligands of Ru, Rh or Ir, and none confirms the model's growth from a chloride, or of a silicide or an aluminide. The model also missed our pass mark on published processes for Co, Cu, Ni, Pt, W and four nitrides, with no silicide or aluminide among them. They were listed beforehand, but the model was then changed after runs on closely related cycles, and a few weren't calculated. In rev-vdW-DF2 it grew the metal in 13 of 15 that did (7 if every adsorbate crowds every other, and 4 in RPBE), though two of those were only a Cu precursor's own decomposition. The count stayed at 13 until more of nitrogen's steps were added, which made it 14, but that came after these results had been seen, so the gain is no test. It grew the metal in just 2 of 12 more that had been set aside as poorer tests. It grew a conducting nitride in 2 of 10 that did, and only from 450 °C. Of 28 that gave an oxide, another nitride or nothing, it wrongly grew the conductor in 11 (4 with that crowding), and nothing in 14. With O₂ or O₃ as the only co-reactant, all 12 processes of Co, Cu, Ni and W really gave oxides, but it gave the metal in 7. It was off by a mean 122 K (23% of the absolute temperature; +89 K with its sign) in 11 lowest reported temperatures of growth, most of all on the nitrides, against 79 K for guessing their median. In 11 temperatures of decomposition, many only bounds and none on Cu or Ni, it was off by 264 K (51%; +264 K), or 135 K (26%; +84 K) with graphite, against 66 K. Those figures count as 650 °C the 2 that didn't grow below that, and the 7 that didn't decompose (1 with graphite)."], "members": [{"member": "Rh(100)", "note": "The precursor's carbon has no sink in the model's main runs, so any that stays shuts the face, and limits the growth by assumption. A lack of deposition by the precursor alone, or a window's upper end, is therefore no sign that it's stable. In the other limit, if its carbon can also become graphite with no barrier, which may be too easy, the precursor alone first goes on depositing at 200 °C in rev-vdW-DF2. Only bare C atoms and chains become graphite, so any other fragments can jam the face, and delay that by over 100 K. RhCl3 (which is assumed to be as volatile as RhI3) leaves as fast as its vapour pressure in the model allows at 475 to 575 °C in rev-vdW-DF2; 550 to 650 °C in r²SCAN+rVV10; 525 to 650 °C in optB88-vdW. That rate is an upper bound, and the pressure can be several powers of ten off, so any etching, onset or end of growth there is unsure. Near or below the simulated amounts of C*, DFT's layers rebuild the face or react, so their saturation is unsure, and a real face may go on reacting.", "rev-vdW-DF2": 473.0, "r²SCAN+rVV10": 548.0, "optB88-vdW": 473.0, "RPBE": 448.0}, {"member": "Rh(111)", "note": "The precursor's carbon has no sink in the model's main runs, so any that stays shuts the face, and limits the growth by assumption. A lack of deposition by the precursor alone, or a window's upper end, is therefore no sign that it's stable. In the other limit, if its carbon can also become graphite with no barrier, which may be too easy, the precursor alone first goes on depositing at 250 °C in rev-vdW-DF2. Only bare C atoms and chains become graphite, so any other fragments can jam the face, and delay that by over 100 K. RhCl3 (which is assumed to be as volatile as RhI3) leaves as fast as its vapour pressure in the model allows at 475 to 650 °C in rev-vdW-DF2; 550 to 650 °C in r²SCAN+rVV10; 525 to 650 °C in optB88-vdW. That rate is an upper bound, and the pressure can be several powers of ten off, so any etching, onset or end of growth there is unsure.", "rev-vdW-DF2": 523.0, "r²SCAN+rVV10": 573.0, "optB88-vdW": 523.0, "RPBE": 423.0}, {"member": "Rh(211)", "note": "In the model all sites are alike, and each fragment and top has the best place that was found, so on this face every site can act as the step's edge, and the terraces have no paths of their own. The precursor's carbon has no sink in the model's main runs, so any that stays shuts the face, and limits the growth by assumption. A lack of deposition by the precursor alone, or a window's upper end, is therefore no sign that it's stable. In the other limit, if its carbon can also become graphite with no barrier, which may be too easy, the precursor alone first goes on depositing at 175 °C in rev-vdW-DF2. Only bare C atoms and chains become graphite, so any other fragments can jam the face, and delay that by over 100 K. RhCl3 (which is assumed to be as volatile as RhI3) leaves as fast as its vapour pressure in the model allows at 475 to 575 °C in rev-vdW-DF2; 550 to 650 °C in r²SCAN+rVV10; 525 to 650 °C in optB88-vdW. That rate is an upper bound, and the pressure can be several powers of ten off, so any etching, onset or end of growth there is unsure. Near or below the simulated amounts of C*, DFT's layers rebuild the face or react, so their saturation is unsure, and a real face may go on reacting.", "rev-vdW-DF2": 448.0, "r²SCAN+rVV10": 498.0, "optB88-vdW": 473.0, "RPBE": 423.0}, {"member": "RhAl(110)", "note": "Any metal from the precursor by itself grows at this compound face's rates, though it would soon cover the face, so such growth may be false. The precursor's carbon has no sink in the model's main runs, so any that stays shuts the face, and limits the growth by assumption. A lack of deposition by the precursor alone, or a window's upper end, is therefore no sign that it's stable. In the other limit, if its carbon can also become graphite with no barrier, which may be too easy, the precursor alone first goes on depositing at 250 °C in rev-vdW-DF2. Only bare C atoms and chains become graphite, so any other fragments can jam the face, and delay that by over 100 K. RhCl3 (which is assumed to be as volatile as RhI3) leaves as fast as its vapour pressure in the model allows at 475 to 575 °C in rev-vdW-DF2; 550 to 650 °C in r²SCAN+rVV10; 525 to 600 °C in optB88-vdW. That rate is an upper bound, and the pressure can be several powers of ten off, so any etching, onset or end of growth there is unsure.", "rev-vdW-DF2": 523.0, "r²SCAN+rVV10": 573.0, "optB88-vdW": 548.0, "RPBE": 498.0}], "agreement": {"margin": 25.0, "all methods but RPBE": {"on_each_member's_sign": {"agree": 4, "disagree": 0}, "on_each_pair's_order": {"agree": 2, "disagree": 0, "too_close_to_tell": 4}}, "all methods": {"on_each_member's_sign": {"agree": 4, "disagree": 0}, "on_each_pair's_order": {"agree": 1, "disagree": 0, "too_close_to_tell": 5}}, "r²SCAN+rVV10 against rev-vdW-DF2": {"on_each_member's_sign": {"agree": 4, "disagree": 0}, "on_each_pair's_order": {"agree": 2, "disagree": 0, "too_close_to_tell": 4}, "mean_difference": 56.2, "mean_absolute_difference_as_percent_of_the_mean_size": 11.4, "mean_absolute_difference_in_changes_between_members_as_percent_of_their_mean_size": 27.3}, "optB88-vdW against rev-vdW-DF2": {"on_each_member's_sign": {"agree": 4, "disagree": 0}, "on_each_pair's_order": {"agree": 4, "disagree": 0, "too_close_to_tell": 2}, "mean_difference": 12.5, "mean_absolute_difference_as_percent_of_the_mean_size": 2.5, "mean_absolute_difference_in_changes_between_members_as_percent_of_their_mean_size": 36.4}, "RPBE against rev-vdW-DF2": {"on_each_member's_sign": {"agree": 4, "disagree": 0}, "on_each_pair's_order": {"agree": 2, "disagree": 0, "too_close_to_tell": 4}, "mean_difference": -43.8, "mean_absolute_difference_as_percent_of_the_mean_size": 8.9, "mean_absolute_difference_in_changes_between_members_as_percent_of_their_mean_size": 81.8}}}, {"quantity": "the width of the film's window of self-limited growth up to 400 °C, in K (25 for each temperature in it)", "methods_and_checks": ["Our own mean-field simulations of thermal ALD on one face of the film, every 25 °C from 50 to 650 °C, with rate constants from plane-wave DFT: rev-vdW-DF2's structures and vibrations, and each functional's single points. Doses are 10 Pa of the precursor for 2 s and 100 Pa of each co-reactant for 10 s. optB88-vdW is close kin to rev-vdW-DF2, and RPBE has no dispersion, which can give a molecule a false barrier to landing. The model has only the film's own surface and buries free carbon only where a quantity says so, so it can miss the decomposition that ends a real window. It assumes that by-products never return, so that an uphill cycle can run, that a dose of Si or B limits itself, and that just one layer of a compound film can react in a cycle, and mixes freely. It also assumes that H and a co-reactant's own species don't crowd the precursor's, though in DFT's layers they do. Many windows rest on that, so a note gives rev-vdW-DF2's value with shared crowding where it differs. Each cycle has its own list of steps, whose choice can change a carbon-bearing precursor's growth hundreds of times, and decide whether there is any. A full layer can jam, since a step's products need their whole size in it, which can give a false lack of growth. Growth can be very sensitive to those sizes: making one residue 7% smaller cut one cycle's a hundredfold, and giving fragments that differ only in H their own sizes, in place of one, moved some onsets by over 200 K, in several functionals alike. Growth counts as the film's where it's near its composition, the precursor doesn't go on depositing with its residues, and no one foreign solid stays favoured, with over one atom a nm² of its foreign elements on the face, through all the doses (in unlimited growth, the precursor's) of the last cycle, or of most of the last ones where they swing. One usually is after some dose, so a real film may be impure. Growth doesn't count as self-limited where a longer dose of the precursor, or of a co-reactant with Al or Zn, was found to raise the deposit steeply, to several layers. All four functionals put every checked deposition from a halide, a carbonyl or RuO4 too far uphill, by about half of its enthalpy's mean size, so a lack of growth, or etching, may be false even where they agree. This model missed our pass mark against published processes (70% of each outcome right, and temperatures within 50 K, better than guessing their median and 75% in order). So did an earlier version, whose cases guided its changes. It ran at its own doses, on flat faces, and is fitted to no case, but wasn't built blind to any. Growth counted, self-limited or not, at any temperature that the paper tried, unless one foreign solid stayed favoured. The figures are rev-vdW-DF2's. Its new cases are too few for a pass. Of 6 processes that grew the metal, it grew it in 3, but all of those are just old cases with one more dose. In 6 that grew an oxide or a nitride, it grew no metal, but nothing else either. For 7 precursors, its temperatures of decomposition were a mean 219 K from the published ones (42% of the absolute temperature; +162 K with its sign), or 120 K (23%; +40 K) if their carbon can become graphite, against 85 K for guessing their median. Many of the published ones are only upper bounds, and one is disputed. On the old cases, which are no test of the changes, it grew the metal in 19 of the 24 that did (RPBE in 4, and rev-vdW-DF2 in 2 if every adsorbate crowds every other), and wrongly in 3 of the 11 that didn't. It was off by 78 K (16%; +58 K) in 18 lowest reported temperatures of growth, against 47 K for guessing, and by 267 K (50%; +255 K) in 8 of decomposition, or 126 K (24%; +37 K) with graphite, against 86 K. Temperatures outside 50 to 650 °C count as those ends, and without graphite 9 of the 15 precursors didn't decompose below 650 °C. Most of the processes that grew the metal burn the ligands of Ru, Rh or Ir, and none confirms the model's growth from a chloride, or of a silicide or an aluminide. The model also missed our pass mark on published processes for Co, Cu, Ni, Pt, W and four nitrides, with no silicide or aluminide among them. They were listed beforehand, but the model was then changed after runs on closely related cycles, and a few weren't calculated. In rev-vdW-DF2 it grew the metal in 13 of 15 that did (7 if every adsorbate crowds every other, and 4 in RPBE), though two of those were only a Cu precursor's own decomposition. The count stayed at 13 until more of nitrogen's steps were added, which made it 14, but that came after these results had been seen, so the gain is no test. It grew the metal in just 2 of 12 more that had been set aside as poorer tests. It grew a conducting nitride in 2 of 10 that did, and only from 450 °C. Of 28 that gave an oxide, another nitride or nothing, it wrongly grew the conductor in 11 (4 with that crowding), and nothing in 14. With O₂ or O₃ as the only co-reactant, all 12 processes of Co, Cu, Ni and W really gave oxides, but it gave the metal in 7. It was off by a mean 122 K (23% of the absolute temperature; +89 K with its sign) in 11 lowest reported temperatures of growth, most of all on the nitrides, against 79 K for guessing their median. In 11 temperatures of decomposition, many only bounds and none on Cu or Ni, it was off by 264 K (51%; +264 K), or 135 K (26%; +84 K) with graphite, against 66 K. Those figures count as 650 °C the 2 that didn't grow below that, and the 7 that didn't decompose (1 with graphite)."], "members": [{"member": "Rh(100)", "note": "The precursor's carbon has no sink in the model's main runs, so any that stays shuts the face, and limits the growth by assumption. A lack of deposition by the precursor alone, or a window's upper end, is therefore no sign that it's stable. In the other limit, if its carbon can also become graphite with no barrier, which may be too easy, the precursor alone first goes on depositing at 200 °C in rev-vdW-DF2. Only bare C atoms and chains become graphite, so any other fragments can jam the face, and delay that by over 100 K. RhCl3 (which is assumed to be as volatile as RhI3) leaves as fast as its vapour pressure in the model allows at 475 to 575 °C in rev-vdW-DF2; 550 to 650 °C in r²SCAN+rVV10; 525 to 650 °C in optB88-vdW. That rate is an upper bound, and the pressure can be several powers of ten off, so any etching, onset or end of growth there is unsure. At 400 °C in optB88-vdW, where no growth is given, Rh starts to deposit within 200 more cycles, though perhaps not as the pure film. A functional was run so long at one temperature at most, so growth may start late at others too. Near or below the simulated amounts of C*, DFT's layers rebuild the face or react, so their saturation is unsure, and a real face may go on reacting.", "rev-vdW-DF2": 0.0, "r²SCAN+rVV10": 0.0, "optB88-vdW": 0.0, "RPBE": 0.0}, {"member": "Rh(111)", "note": "The precursor's carbon has no sink in the model's main runs, so any that stays shuts the face, and limits the growth by assumption. A lack of deposition by the precursor alone, or a window's upper end, is therefore no sign that it's stable. In the other limit, if its carbon can also become graphite with no barrier, which may be too easy, the precursor alone first goes on depositing at 250 °C in rev-vdW-DF2. Only bare C atoms and chains become graphite, so any other fragments can jam the face, and delay that by over 100 K. AlCl or RhCl3 (which is assumed to be as volatile as RhI3) leaves as fast as its vapour pressure in the model allows at 475 to 650 °C in rev-vdW-DF2; 300 to 400 and 550 to 650 °C in r²SCAN+rVV10; 525 to 650 °C in optB88-vdW. That rate is an upper bound, and the pressure can be several powers of ten off, so any etching, onset or end of growth there is unsure. At 225 to 250 °C in rev-vdW-DF2; 300 °C in r²SCAN+rVV10; 225 to 275 °C in optB88-vdW growth counts as unlimited only because it's over 30 atoms a nm². It may be saturated, since one layer of Al can reduce about 70 of a monohalide. Growth counts as self-limited at 325 °C in r²SCAN+rVV10, though it's unlimited at a lower temperature. Only thresholds tell the two apart, so it may still rise in step with the dose. At 225 °C in rev-vdW-DF2; 200 and 250 to 375 °C in r²SCAN+rVV10; 175 to 200 °C in optB88-vdW; 100 to 150 °C in RPBE the cycles don't settle, but swing, and their mean is given. Such swings need the model's uniform layer, and may not be real. Near or below the simulated amounts of CHC*, DFT's layers rebuild the face or react, so their saturation is unsure, and a real face may go on reacting.", "rev-vdW-DF2": 0.0, "r²SCAN+rVV10": 0.0, "optB88-vdW": 0.0, "RPBE": 0.0}, {"member": "Rh(211)", "note": "In the model all sites are alike, and each fragment and top has the best place that was found, so on this face every site can act as the step's edge, and the terraces have no paths of their own. The precursor's carbon has no sink in the model's main runs, so any that stays shuts the face, and limits the growth by assumption. A lack of deposition by the precursor alone, or a window's upper end, is therefore no sign that it's stable. In the other limit, if its carbon can also become graphite with no barrier, which may be too easy, the precursor alone first goes on depositing at 175 °C in rev-vdW-DF2. Only bare C atoms and chains become graphite, so any other fragments can jam the face, and delay that by over 100 K. AlCl or RhCl3 (which is assumed to be as volatile as RhI3) leaves as fast as its vapour pressure in the model allows at 475 to 575 °C in rev-vdW-DF2; 300 to 375 and 550 to 650 °C in r²SCAN+rVV10; 175 and 525 to 650 °C in optB88-vdW. That rate is an upper bound, and the pressure can be several powers of ten off, so any etching, onset or end of growth there is unsure. Growth counts as self-limited at 275 °C in r²SCAN+rVV10, but may not be saturated, since at up to 100 K less the deposit rises steeply with a longer dose. At 175 to 250 °C in rev-vdW-DF2; 250 to 350 °C in r²SCAN+rVV10; 200 to 250 °C in optB88-vdW; 250 °C in RPBE the cycles don't settle, but swing, and their mean is given. Such swings need the model's uniform layer, and may not be real. Near or below the simulated amounts of C*, DFT's layers rebuild the face or react, so their saturation is unsure, and a real face may go on reacting.", "rev-vdW-DF2": 0.0, "r²SCAN+rVV10": 0.0, "optB88-vdW": 0.0, "RPBE": 0.0}, {"member": "RhAl(110)", "note": "Any metal from the precursor by itself grows at this compound face's rates, though it would soon cover the face, so such growth may be false. The precursor's carbon has no sink in the model's main runs, so any that stays shuts the face, and limits the growth by assumption. A lack of deposition by the precursor alone, or a window's upper end, is therefore no sign that it's stable. In the other limit, if its carbon can also become graphite with no barrier, which may be too easy, the precursor alone first goes on depositing at 250 °C in rev-vdW-DF2. Only bare C atoms and chains become graphite, so any other fragments can jam the face, and delay that by over 100 K. RhCl3 (which is assumed to be as volatile as RhI3) leaves as fast as its vapour pressure in the model allows at 475 to 575 °C in rev-vdW-DF2; 550 to 650 °C in r²SCAN+rVV10; 525 to 600 °C in optB88-vdW. That rate is an upper bound, and the pressure can be several powers of ten off, so any etching, onset or end of growth there is unsure. Growth counts as self-limited at 350 °C in r²SCAN+rVV10, but may not be saturated, since at up to 100 K less the deposit rises steeply with a longer dose. At 300 °C in rev-vdW-DF2 the cycles don't settle, but swing, and their mean is given. Such swings need the model's uniform layer, and may not be real. In rev-vdW-DF2 at 350 to 375 °C a dose converts or removes nearly all of the main solid in the one layer within reach, so with a deeper reach it might go on.", "rev-vdW-DF2": 0.0, "r²SCAN+rVV10": 0.0, "optB88-vdW": 0.0, "RPBE": 0.0}], "agreement": {"margin": 25.0, "all methods but RPBE": {"on_each_member's_sign": {"agree": 0, "disagree": 0, "too_close_to_tell": 4}, "on_each_pair's_order": {"agree": 0, "disagree": 0, "too_close_to_tell": 6}}, "all methods": {"on_each_member's_sign": {"agree": 0, "disagree": 0, "too_close_to_tell": 4}, "on_each_pair's_order": {"agree": 0, "disagree": 0, "too_close_to_tell": 6}}, "r²SCAN+rVV10 against rev-vdW-DF2": {"on_each_member's_sign": {"agree": 0, "disagree": 0, "too_close_to_tell": 4}, "on_each_pair's_order": {"agree": 0, "disagree": 0, "too_close_to_tell": 6}, "mean_difference": 0.0, "mean_absolute_difference_as_percent_of_the_mean_size": null, "mean_absolute_difference_in_changes_between_members_as_percent_of_their_mean_size": null}, "optB88-vdW against rev-vdW-DF2": {"on_each_member's_sign": {"agree": 0, "disagree": 0, "too_close_to_tell": 4}, "on_each_pair's_order": {"agree": 0, "disagree": 0, "too_close_to_tell": 6}, "mean_difference": 0.0, "mean_absolute_difference_as_percent_of_the_mean_size": null, "mean_absolute_difference_in_changes_between_members_as_percent_of_their_mean_size": null}, "RPBE against rev-vdW-DF2": {"on_each_member's_sign": {"agree": 0, "disagree": 0, "too_close_to_tell": 4}, "on_each_pair's_order": {"agree": 0, "disagree": 0, "too_close_to_tell": 6}, "mean_difference": 0.0, "mean_absolute_difference_as_percent_of_the_mean_size": null, "mean_absolute_difference_in_changes_between_members_as_percent_of_their_mean_size": null}}}]}